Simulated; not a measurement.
{"material": "amorphous Si₇₇Al₂₃ oxide", "family": "silicate, aluminate and oxynitride glasses", "design": {"Al": 23, "Mg": 0, "Sr": 0, "La": 0, "Y": 0, "Sc": 0, "Ta": 0, "Ti": 0, "nitrogen": 0}, "nominal_atomic_percent": {"Si": 26.69, "Al": 7.97, "O": 65.34}, "method": "One small cell of this glass, which a learned potential quenched from the melt. r²SCAN in the DFT code relaxed the atoms without spin, in a cell whose volume the potential had set, and HSE06 was run on the result. A gap lies between a cell's highest filled and lowest empty levels at Γ, so tail and defect states count. The formation energy is from the elements' crystals and O₂ and N₂ molecules, with no correction. The quench is many orders of magnitude faster than any real melt's, and the glass has no hydrogen or pores, so a deposited film may be denser or lighter. This composition may crystallise or unmix when it is really melted.", "check_against_measurements": "None of these values has been checked against measurements.", "atoms_in_the_cell": {"Al": 6, "O": 51, "Si": 21}, "shows_crystalline_order": false, "formation_energy_ev_per_atom": -2.94, "r2scan_gap_ev": 4.468, "hse06_gap_ev": 5.596, "relaxation": {"converged": true, "steps": 4, "energy_change_ev": -0.065, "largest_force_left_ev_per_angstrom": 0.06}, "structure_from_the_learned_potential": {"cubic_cell_side_angstrom": 10.43, "positions_angstrom": {"Al": [[1.824, 4.788, 1.596], [8.427, 3.095, 5.553], [3.547, 2.05, 5.723], [9.198, 1.807, 9.032], [6.005, 2.341, 6.844], [9.713, 4.743, 7.951]], "O": [[4.837, 5.609, 6.557], [0.624, 4.915, 8.978], [3.519, 0.858, 1.835], [3.415, 0.895, 4.469], [8.278, 5.706, 2.688], [5.545, 10.143, 8.799], [6.766, 8.612, 4.315], [0.326, 9.902, 4.106], [4.45, 1.319, 7.111], [6.028, 5.745, 4.374], [4.521, 9.188, 3.065], [8.67, 3.396, 3.831], [6.841, 9.654, 1.92], [2.02, 2.932, 1.019], [3.485, 1.344, 9.655], [7.07, 7.183, 6.485], [2.13, 5.893, 0.365], [5.747, 1.036, 3.415], [6.059, 4.273, 2.474], [9.118, 6.341, 7.84], [5.955, 3.124, 8.389], [3.232, 7.657, 6.793], [8.061, 0.507, 8.965], [0.025, 4.129, 1.886], [2.259, 5.47, 5.742], [8.472, 0.674, 3.355], [7.232, 4.337, 6.128], [9.944, 3.74, 6.493], [7.051, 1.912, 1.435], [9.965, 2.005, 0.166], [2.3, 5.375, 3.121], [6.095, 7.096, 2.227], [7.488, 1.804, 6.213], [0.977, 9.046, 6.59], [1.511, 7.572, 8.787], [10.426, 5.276, 4.235], [4.951, 3.259, 5.574], [7.461, 8.278, 8.848], [6.784, 5.689, 8.655], [10.055, 1.682, 5.236], [7.21, 9.716, 6.718], [9.148, 8.355, 5.383], [0.403, 1.625, 2.67], [1.158, 7.508, 4.459], [8.559, 3.563, 8.722], [3.028, 5.516, 8.316], [4.62, 3.027, 0.844], [6.953, 4.134, 0.176], [0.079, 1.653, 7.904], [1.988, 2.539, 6.217], [2.928, 9.807, 8.19]], "Si": [[7.627, 6.891, 7.987], [7.56, 8.505, 5.697], [6.643, 5.713, 2.897], [0.286, 8.676, 5.16], [5.777, 4.756, 5.603], [1.481, 5.923, 4.392], [0.375, 2.531, 1.363], [9.404, 4.643, 3.186], [7.086, 0.721, 2.537], [0.45, 2.338, 6.524], [7.109, 9.807, 8.357], [9.998, 0.851, 3.83], [2.132, 8.529, 7.609], [6.033, 8.585, 2.876], [6.167, 3.264, 1.244], [4.126, 0.414, 8.464], [4.252, 0.368, 3.225], [1.774, 5.994, 9.238], [3.434, 1.975, 0.694], [3.337, 6.038, 6.827], [7.007, 4.137, 9.013]]}}, "structure_relaxed_by_dft": {"cubic_cell_side_angstrom": 10.43, "positions_angstrom": {"Al": [[1.834, 4.808, 1.592], [8.404, 3.1, 5.553], [3.535, 2.063, 5.725], [9.2, 1.8, 9.031], [6.007, 2.326, 6.831], [9.711, 4.74, 7.958]], "O": [[4.822, 5.606, 6.543], [0.637, 4.892, 8.973], [3.529, 0.848, 1.848], [3.402, 0.897, 4.469], [8.283, 5.715, 2.686], [5.544, 10.149, 8.801], [6.774, 8.617, 4.319], [0.345, 9.908, 4.107], [4.45, 1.308, 7.102], [6.013, 5.748, 4.357], [4.531, 9.188, 3.083], [8.653, 3.411, 3.827], [6.841, 9.662, 1.926], [2.026, 2.934, 1.04], [3.489, 1.333, 9.66], [7.086, 7.189, 6.502], [2.148, 5.898, 0.359], [5.75, 1.04, 3.428], [6.067, 4.278, 2.466], [9.13, 6.343, 7.85], [5.954, 3.101, 8.375], [3.219, 7.658, 6.776], [8.055, 0.507, 8.986], [0.044, 4.137, 1.896], [2.246, 5.476, 5.737], [8.476, 0.671, 3.361], [7.212, 4.327, 6.135], [9.927, 3.744, 6.479], [7.048, 1.906, 1.443], [9.969, 2.019, 0.175], [2.308, 5.382, 3.121], [6.105, 7.108, 2.222], [7.475, 1.8, 6.173], [0.973, 9.048, 6.591], [1.51, 7.552, 8.766], [10.42, 5.291, 4.236], [4.951, 3.249, 5.562], [7.469, 8.271, 8.867], [6.779, 5.678, 8.648], [10.05, 1.682, 5.236], [7.21, 9.712, 6.74], [9.152, 8.369, 5.394], [0.412, 1.631, 2.681], [1.162, 7.516, 4.461], [8.547, 3.548, 8.698], [3.03, 5.507, 8.306], [4.623, 3.018, 0.85], [6.956, 4.114, 0.162], [0.076, 1.651, 7.896], [1.975, 2.56, 6.212], [2.923, 9.802, 8.184]], "Si": [[7.637, 6.888, 8.001], [7.564, 8.51, 5.714], [6.646, 5.723, 2.884], [0.288, 8.683, 5.165], [5.771, 4.758, 5.595], [1.478, 5.933, 4.387], [0.374, 2.539, 1.375], [9.397, 4.651, 3.191], [7.085, 0.718, 2.547], [0.435, 2.351, 6.518], [7.112, 9.795, 8.376], [10.005, 0.854, 3.838], [2.126, 8.523, 7.606], [6.044, 8.591, 2.88], [6.175, 3.259, 1.241], [4.123, 0.405, 8.459], [4.26, 0.365, 3.243], [1.781, 5.985, 9.227], [3.442, 1.96, 0.702], [3.329, 6.045, 6.822], [7.0, 4.123, 8.99]]}}, "run_times": ["a learned potential's quench at 7 K/ps in LAMMPS, 4 melts to a run, 4 runs (401 atoms): 4,565 to 4,674 s each on 4 vCPUs (AMD EPYC).", "a learned potential's quench of 6 small cells in LAMMPS (78 atoms): 256 s on 4 vCPUs (AMD EPYC).", "r²SCAN relaxation, 6 runs (78 atoms): 15 to 32 s each on 16 vCPUs (AMD EPYC, Intel Xeon).", "r²SCAN single point, 6 runs (78 atoms): 5 to 8 s each on 16 vCPUs (AMD EPYC).", "HSE06 single point, 6 runs (78 atoms): 12 to 30 s each on 16 vCPUs (AMD EPYC, Intel Xeon)."]}